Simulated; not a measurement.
{"series": "Adsorption of the methylchlorosilanes on Ge(100)-(2×1), with one H on each dimer atom", "what_changes": "the number of Cl", "about": "These values are gathered from the members' own records, and the series may have further members that aren't given here. A pair of members is compared in the methods that have both. The methods disagree on it if two put it in opposite orders, each by more than any stated margin, and it's otherwise too close to tell if one is within that margin. Signs are counted likewise. A percentage is null where the mean size is within the margin. Agreement between methods doesn't show that they're right.", "quantities": [{"quantity": "adsorption energy, in eV", "methods_and_checks": ["Plane-wave PAW DFT, with one adsorbate in a periodic slab's cell. A learned potential proposed the poses, r²SCAN+rVV10 relaxed the best, and the other functionals took its lowest structure, which they relaxed again on metals and left as it was elsewhere, so another form may be lower in them. Each value is for the lowest structure found in which the adsorbate stays whole, counted from the clean slab and the free adsorbate, and is negative for binding. A member that reacted in every start, or in effect in its lowest structure, is missing. Reactions weren't searched for and no barrier was calculated, so a member with no remark on a lower product may be only metastable too. Members can also differ in their cell, as each one's coverage shows, and unlike surfaces in their slab's thickness and in how fully they're ended."], "members": [{"member": "SiMe4", "note": "0.8 per nm²; no bond to the surface; its class is unchecked against measurements", "r²SCAN+rVV10": -0.29, "rev-vdW-DF2": -0.27, "RPBE-D3": -0.3, "HSE06-D3": -0.41, "ωB97M-V": -0.37}, {"member": "SiMe3Cl", "note": "0.8 per nm²; no bond to the surface; its class is unchecked against measurements", "r²SCAN+rVV10": -0.33, "rev-vdW-DF2": -0.3, "RPBE-D3": -0.32, "HSE06-D3": -0.47, "ωB97M-V": -0.44}, {"member": "SiCl4", "note": "0.8 per nm²; no bond to the surface; its class is unchecked against measurements", "r²SCAN+rVV10": -0.34, "rev-vdW-DF2": -0.29, "RPBE-D3": -0.32, "HSE06-D3": -0.5, "ωB97M-V": -0.44}], "agreement": {"margin": 0.05, "all methods": {"on_each_member's_sign": {"agree": 3, "disagree": 0}, "on_each_pair's_order": {"agree": 0, "disagree": 0, "too_close_to_tell": 3}}, "rev-vdW-DF2 against r²SCAN+rVV10": {"on_each_member's_sign": {"agree": 3, "disagree": 0}, "on_each_pair's_order": {"agree": 0, "disagree": 0, "too_close_to_tell": 3}, "mean_difference": 0.0333, "mean_absolute_difference_as_percent_of_the_mean_size": 10.4, "mean_absolute_difference_in_changes_between_members_as_percent_of_their_mean_size": null}, "RPBE-D3 against r²SCAN+rVV10": {"on_each_member's_sign": {"agree": 3, "disagree": 0}, "on_each_pair's_order": {"agree": 0, "disagree": 0, "too_close_to_tell": 3}, "mean_difference": 0.00667, "mean_absolute_difference_as_percent_of_the_mean_size": 4.2, "mean_absolute_difference_in_changes_between_members_as_percent_of_their_mean_size": null}, "HSE06-D3 against r²SCAN+rVV10": {"on_each_member's_sign": {"agree": 3, "disagree": 0}, "on_each_pair's_order": {"agree": 0, "disagree": 0, "too_close_to_tell": 3}, "mean_difference": -0.14, "mean_absolute_difference_as_percent_of_the_mean_size": 43.7, "mean_absolute_difference_in_changes_between_members_as_percent_of_their_mean_size": null}, "ωB97M-V against r²SCAN+rVV10": {"on_each_member's_sign": {"agree": 3, "disagree": 0}, "on_each_pair's_order": {"agree": 0, "disagree": 0, "too_close_to_tell": 3}, "mean_difference": -0.0967, "mean_absolute_difference_as_percent_of_the_mean_size": 30.2, "mean_absolute_difference_in_changes_between_members_as_percent_of_their_mean_size": null}}}]}